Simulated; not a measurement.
{"material": "R-3m Y₂C(0001) on P6₃/mmc BaAgSb(0001)", "family": "metals on semiconductors and insulators", "design": {"substrate": "BaAgSb", "film": "Y2C", "fit": 1}, "method": "One abrupt interface between two stoichiometric slabs in vacuum, at 0 K, with the film strained to the substrate. Each crystal was relaxed beforehand in r²SCAN+rVV10 in VASP. The learned potential PET-MAD ranked its faces and endings, and with D3 chose the arrangement, and but for a ferromagnet set the film's thinning and inner displacements and each slab's far face, which DFT holds as they are. r²SCAN+rVV10 in our DFT code (PAW, 480 eV, dipole correction) relaxed up to 6 Å on each side of the interface, and the same atoms of each slab alone, for up to three pairs of endings. The values are those of the pair with the highest work of separation less what its two cuts cost in the potential. Band edges are those of the unstrained bulk crystals in HSE06, plus any spin–orbit shift from r²SCAN in VASP, lined up by the atoms' potentials in each slab's middle, and followed to the interface along any field there.", "check_against_measurements": {"summary": "The barriers were compared with published measurements on 249 pairs, whatever face was measured and with a pair's two barriers related by its measured gap, and were 0.45 eV off for electrons and 0.53 for holes (root mean square), with the largest misses on wide gaps. Their differences between two substrates under one metal beat predicting none, though for electrons only narrowly without the gaps of over 5 eV, but those between two metals on one substrate didn't: they were 0.44 eV off against 0.38, though 70% of those measured at 0.2 eV or more had the right sign. The works were compared with those of 62 pairs, mostly from liquid drops on ceramics or glass and then raised by 28% (the median by which the solid metals' calculated surface energies exceed their liquids' measured surface tensions), and were 0.76 J/m² too high on average, most of all on nitrides, SiC and diamond, and their differences were worse than predicting none (1.04 against 0.54 J/m²). The dipole is unchecked. Where two metals' barriers were calculated to differ by 0.65 eV or more, the measured difference was typically a third of that, so a ranking of metals is the calculation's, and may not hold in real contacts. The 25 electron barriers that were calculated at 0.6 eV or less, with 1.5 eV or more for holes, were 0.5 eV too low on average. About a fifth of the library was added after this comparison: most of its magnets, ordered alloys and semimetals, every crystal of over 24 atoms, and those with Pr, Nd or a noble gas. Eleven electron barriers with those metals, seven of them Cr's, were then 0.77 eV off, or 0.43 without Cr on BN, which was 2.2 eV too low. Three more were stopped unfinished.", "properties": {"electron barrier": {"bar": "missed, with an error in a change of substrate of 0.63 eV, against a bar of 0.40 and 1.31 for predicting no change", "least_change_taken_as_resolved": "0.65 eV"}, "hole barrier": {"bar": "missed, with an error in a change of substrate of 0.80 eV, against a bar of 0.40 and 1.71 for predicting no change", "least_change_taken_as_resolved": "0.8 eV"}}, "failed": {"a barrier's change between two metals on one substrate": "an error of 0.44 eV, against a bar of 0.40 and 0.38 for predicting no change", "work of separation": "an error in a change of 1.04 J/m², against a bar of 0.45 and 0.54 for predicting no change"}}, "known_limit": "Against measurements of liquid metals on crystals with a gap, this method's works of separation did worse than predicting no change. They are those of ideal, clean faces, and can be many times the measured ones, above all on diamond, SiC and nitrides.", "warnings": ["BaAgSb's bare levels, and so the dipole, are those of its partly filled plane, and may be far from a real surface's.", "Nothing tests whether the two crystals would react, or whether this interface could be grown. Other faces, endings or oxygen contents can give very different values."], "caution": "Some of these results are doubtful; see the notes after them.", "substrate": {"formula": "BaAgSb", "space_group": "P6_3/mmc", "lattice_lengths_A": [4.844, 4.844, 9.208], "face": "(0001)", "cells_in_the_ending": 2, "outer_planes_before_relaxing": "Ba, Ag₂Sb₂ at 2.3 Å", "hse06_gap_eV": 0.35, "spin_orbit_coupling_included": true, "bare_ionisation_energy_eV": 1.11, "bare_electron_affinity_eV": 0.75}, "film": {"formula": "Y2C", "space_group": "R-3m", "lattice_lengths_A": [3.61, 3.61, 18.305], "face": "(0001)", "cells_in_the_ending": 1, "outer_planes_before_relaxing": "Y, C at 1.3 Å, Y at 2.7 Å", "bare_work_function_eV": 3.96}, "fit": "7 cells of Y₂C(0001) on 4 of BaAgSb(0001), with [1-540] along [11-20], in 81.3 Å² and 102 atoms; the film is strained by +1.4% and +1.4% in the plane and −0.8% along its normal", "values": {"electron_barrier_eV": 0.78, "hole_barrier_eV": -0.42, "work_of_separation_J_per_m2": 0.42, "shortest_distance_across_A": 4.02, "interface_dipole_eV": 2.43}, "standard_errors": {"electron_barrier_eV": 0.42, "hole_barrier_eV": 0.42}, "definitions": {"electron_barrier_eV": "The substrate's conduction edge less the Fermi level.", "hole_barrier_eV": "The Fermi level less the substrate's valence edge.", "work_of_separation_J_per_m2": "The energy to part the interface into two relaxed slabs, with the film still strained.", "shortest_distance_across_A": "The shortest distance between an atom of the substrate and one of the film.", "interface_dipole_eV": "How far joining raises the film's levels against the substrate's, from where a common vacuum level puts them.", "standard_errors": "Rough allowances for tied endings, a field in a slab or charge in r²SCAN's bands. They aren't statistical, and leave out the method's own error."}, "search": ["the learned potential PET-MAD, with D3's dispersion, relaxed 32 placings, and has a work of separation of 0.47 J/m² for this one", "BaAgSb(0001) is made neutral by a partly filled outer plane, and ends, before relaxing and in 2 cells of its face, in Ba, Ag₂Sb₂ at 2.3 Å", "Y₂C ends, before relaxing and in one cell of its face, in Y, C at 1.3 Å, Y at 2.7 Å"], "other_endings": [], "bonding": "shortest distance across 4.02 Å (Y–Ba, the film's atom first); contacts within 1.17 times their covalent radii and 0.7 Å of both atoms' shortest: Y–Ba 3.7 per nm² at 4.02–4.38 Å", "structure": {"cell_A": [[-9.688, 0.0, 0.0], [4.844, -8.39, 0.0], [0.0, 0.0, 48.0]], "symbols": "Ba Ag Sb Ag Sb Ba Ba Ag Sb Ag Sb Ba Ba Ag Sb Ag Sb Ba Ba Ag Sb Ag Sb Ba Ba Ag Sb Ag Sb Ba Ba Ag Sb Ag Sb Ba Ba Ag Sb Ag Sb Ba Ba Ag Sb Ag Sb Ba Ba Ag Sb Ag Sb Ba Ba Ag Sb Ag Sb Ba Y C Y Y C Y Y C Y Y C Y Y C Y Y C Y Y C Y Y C Y Y C Y Y C Y Y C Y Y C Y Y C Y Y C Y", "substrate_atoms": 60, "positions_from_the_learned_potential_A": [[2.3, -4.26, 6.54], [-0.05, -2.82, 8.6], [-2.41, -1.39, 8.56], [-2.36, -6.95, 8.36], [-4.84, -5.59, 8.32], [-7.24, -4.18, 10.78], [-2.45, -4.21, 10.73], [-2.42, -1.4, 13.07], [-0.0, -2.8, 13.07], [-4.84, -5.59, 13.07], [-2.42, -6.99, 13.07], [2.42, -4.2, 15.37], [-2.42, -4.2, 15.37], [-0.0, -2.8, 17.68], [-2.42, -1.4, 17.68], [-2.42, -6.99, 17.68], [-4.84, -5.59, 17.68], [2.42, -4.2, 19.98], [-2.42, -4.2, 19.98], [-2.42, -1.4, 22.28], [-0.0, -2.8, 22.28], [-4.84, -5.59, 22.28], [-2.42, -6.99, 22.28], [2.39, -4.21, 24.67], [-2.4, -4.18, 24.61], [0.05, -2.77, 27.01], [-2.44, -1.4, 26.96], [-2.46, -7.02, 26.81], [-4.84, -5.59, 26.78], [-2.51, -4.25, 28.94], [-0.12, -0.07, 6.54], [2.38, -7.02, 8.6], [0.01, -5.59, 8.56], [-4.78, -2.76, 8.36], [-7.26, -1.4, 8.32], [-4.82, -8.38, 10.78], [-4.87, -0.01, 10.73], [-0.0, -5.59, 13.07], [2.42, -6.99, 13.07], [-7.27, -1.4, 13.07], [-4.84, -2.8, 13.07], [0.0, 0.0, 15.37], [-4.84, 0.0, 15.37], [2.42, -6.99, 17.68], [-0.0, -5.59, 17.68], [-4.84, -2.8, 17.68], [-7.27, -1.4, 17.68], [0.0, 0.0, 19.98], [-4.84, 0.0, 19.98], [-0.0, -5.59, 22.28], [2.42, -6.99, 22.28], [-7.27, -1.4, 22.28], [-4.84, -2.8, 22.28], [-0.04, -0.02, 24.67], [0.02, -8.38, 24.61], [2.47, -6.97, 27.02], [-0.01, -5.6, 26.95], [-4.89, -2.82, 26.81], [-7.26, -1.39, 26.8], [-4.95, -0.05, 29.0], [3.26, -7.24, 41.46], [-4.35, -7.64, 40.2], [-0.89, -0.84, 38.82], [-4.34, -7.65, 35.43], [-0.87, -0.85, 34.03], [3.26, -7.26, 32.77], [-2.97, -6.04, 41.46], [-0.89, -6.44, 40.2], [-2.28, -8.03, 38.82], [-0.86, -6.45, 35.48], [-2.27, -8.06, 34.12], [-2.92, -6.06, 32.8], [-5.74, -3.64, 41.46], [-3.66, -4.04, 40.2], [-5.04, -5.63, 38.82], [-3.64, -4.07, 35.46], [-5.03, -5.65, 34.04], [-5.67, -3.64, 32.76], [0.49, -4.84, 41.46], [2.57, -5.24, 40.2], [1.18, -6.83, 38.82], [2.6, -5.24, 35.42], [1.21, -6.84, 34.1], [0.48, -4.88, 32.76], [-2.28, -2.44, 41.46], [-0.2, -2.84, 40.2], [-1.58, -4.44, 38.82], [-0.16, -2.85, 35.42], [-1.55, -4.46, 34.11], [-2.28, -2.46, 32.8], [-5.04, -0.04, 41.46], [-2.97, -0.44, 40.2], [-4.35, -2.04, 38.82], [-2.92, -0.46, 35.47], [-4.33, -2.07, 34.14], [-5.02, -0.07, 32.87], [-8.5, -1.24, 41.46], [-6.43, -1.64, 40.2], [-7.81, -3.24, 38.82], [-6.42, -1.68, 35.46], [-7.79, -3.25, 34.01], [-8.46, -1.25, 32.76]], "relaxed_positions_A": [[2.3, -4.26, 6.54], [-0.05, -2.82, 8.6], [-2.41, -1.39, 8.56], [-2.36, -6.95, 8.36], [-4.84, -5.59, 8.32], [-7.24, -4.18, 10.78], [-2.45, -4.21, 10.73], [-2.42, -1.4, 13.07], [0.0, -2.8, 13.07], [-4.84, -5.59, 13.07], [-2.42, -6.99, 13.07], [2.42, -4.2, 15.37], [-2.42, -4.2, 15.37], [0.0, -2.8, 17.68], [-2.42, -1.4, 17.68], [-2.42, -6.99, 17.68], [-4.84, -5.59, 17.68], [2.42, -4.2, 19.98], [-2.42, -4.2, 19.98], [-2.42, -1.4, 22.28], [0.0, -2.8, 22.28], [-4.84, -5.59, 22.28], [-2.42, -6.99, 22.28], [2.4, -4.21, 24.63], [-2.4, -4.2, 24.57], [0.02, -2.76, 26.97], [-2.41, -1.4, 26.9], [-2.47, -7.01, 26.81], [-4.84, -5.61, 26.84], [-2.47, -4.23, 28.93], [-0.12, -0.07, 6.54], [2.38, -7.02, 8.6], [0.01, -5.59, 8.56], [-4.78, -2.76, 8.36], [-7.26, -1.4, 8.32], [-4.82, -8.38, 10.78], [-4.87, -0.01, 10.73], [0.0, -5.59, 13.07], [2.42, -6.99, 13.07], [-7.27, -1.4, 13.07], [-4.84, -2.8, 13.07], [0.0, 0.0, 15.37], [-4.84, 0.0, 15.37], [2.42, -6.99, 17.68], [0.0, -5.59, 17.68], [-4.84, -2.8, 17.68], [-7.27, -1.4, 17.68], [0.0, 0.0, 19.98], [-4.84, 0.0, 19.98], [0.0, -5.59, 22.28], [2.42, -6.99, 22.28], [-7.27, -1.4, 22.28], [-4.84, -2.8, 22.28], [-0.02, -0.01, 24.64], [0.02, -8.39, 24.57], [2.44, -6.96, 26.97], [0.01, -5.6, 26.89], [-4.89, -2.82, 26.81], [-7.26, -1.41, 26.84], [-4.91, -0.03, 28.95], [3.23, -7.28, 41.5], [-4.39, -7.68, 40.23], [-0.92, -0.89, 38.85], [-4.33, -7.65, 35.52], [-0.86, -0.85, 34.07], [3.27, -7.26, 32.88], [-3.0, -6.08, 41.5], [-0.93, -6.49, 40.23], [-2.31, -8.08, 38.85], [-0.86, -6.45, 35.58], [-2.26, -8.06, 34.15], [-2.89, -6.04, 32.9], [-5.77, -3.69, 41.5], [-3.69, -4.09, 40.23], [-5.08, -5.68, 38.85], [-3.64, -4.07, 35.57], [-5.02, -5.65, 34.07], [-5.65, -3.62, 32.87], [0.46, -4.89, 41.5], [2.53, -5.29, 40.23], [1.15, -6.88, 38.85], [2.6, -5.24, 35.5], [1.22, -6.84, 34.14], [0.48, -4.89, 32.88], [-2.31, -2.49, 41.5], [-0.23, -2.89, 40.23], [-1.62, -4.48, 38.85], [-0.17, -2.85, 35.52], [-1.54, -4.47, 34.17], [-2.28, -2.47, 32.91], [-5.08, -0.09, 41.5], [-3.0, -0.49, 40.23], [-4.38, -2.09, 38.85], [-2.93, -0.46, 35.57], [-4.32, -2.08, 34.19], [-5.01, -0.06, 32.96], [-8.54, -1.29, 41.5], [-6.46, -1.69, 40.23], [-7.84, -3.29, 38.85], [-6.41, -1.67, 35.56], [-7.78, -3.24, 34.04], [-8.44, -1.24, 32.87]], "largest_force_eV_per_A": 0.045}, "notes_on_the_results": {"warnings": ["The Fermi level has reached r²SCAN's own valence band, whose carriers hold it back, so the barriers are less sure. The edges are read just behind the relaxed atoms.", "A negative barrier's size isn't reliable, since the edges were corrected after the charge had settled, and the k-mesh misses the band's extremum. It means that there is little or no barrier, and that the other is about the gap."]}, "run_times": ["structure search with the learned potential PET-MAD and D3 (102 atoms): 100 s on 16 vCPUs (AMD EPYC).", "r²SCAN+rVV10 potentials and edges of a bulk crystal in our DFT code (6 atoms): 6 s on 16 vCPUs (AMD EPYC).", "HSE06 band edges of a bulk crystal in our DFT code (6 atoms): 11 s on 16 vCPUs (AMD EPYC).", "r²SCAN+rVV10 relaxation of a slab in our DFT code, 2 runs (42 to 102 atoms): 118 to 1,656 s each on 16 vCPUs (Intel Xeon).", "r²SCAN+rVV10 single point of a slab in our DFT code, 3 runs (42 to 102 atoms): 80 to 987 s each on 16 vCPUs (AMD EPYC, Intel Xeon).", "r²SCAN+rVV10 relaxation of a slab in our DFT code (60 atoms): 64 s on 16 vCPUs (AMD EPYC)."]}